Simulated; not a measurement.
{"formula": "Mn4Al13Si4", "space_group": "F-43m", "property": "magnetocrystalline anisotropy and orbital moments", "method": {"name": "r²SCAN with spin–orbit coupling, in the projected form, by second variation, summed by tetrahedra, without the spins' canting", "program": "dft", "known_error": "On 20 ferromagnetic metals in our tests, given their measured structures and orders, it had the measured easy direction for 16 and the anisotropy constant within a factor of two for 10, but another order can reverse its sign. r²SCAN has no unique form for spins that can tilt. On 60 random magnets with small cells, in the DFT code but with smearing, older PAW data and coarser k-meshes, the spin–orbit part in its multicollinear form, which we trust less, differed from the projected form's by a median of 21%, and had the other sign for 6."}, "notes": ["In the calculated order, spins are opposed in half of the Mn–Mn pairs at 2.83 Å. The real crystal's pattern can be another.", "The anisotropy is for 0 K, and includes the dipolar energy. We haven't tested the orbital moments against measurements.", "An element's sites are numbered as they come in the structure.", "The remaining notes are on the crystal's structure and ground state.", "r²SCAN can give a metal moments that are too large, or that the real one lacks, and can choose the wrong order."], "caution": "Some of these results are doubtful; see the notes after them.", "structure": {"cell": {"a": 10.761}, "sites": [["Mn", "16e", 0.343, 0.343, 0.343], ["Al", "4a", 0, 0, 0], ["Al", "24f", 0.3058, 0, 0], ["Al", "24g", 0.5605, 0.25, 0.25], ["Si", "16e", 0.1289, 0.1289, 0.1289]], "relaxed_in": "r²SCAN", "starting_structure": "a guess, made by putting other elements into another crystal's structure, and relaxing or resizing it with learned potentials"}, "values": {"anisotropy_constant_MJ_per_m3": -0.032, "anisotropy_energy_meV_per_magnetic_atom": -0.016, "easy_plane_at_right_angles_to": "[1 1 −1]", "direction_is_clear_of_the_k_point_error": false, "spin_magnetisation_T": 0.06, "orbital_moments_μB": {"spins along [1 1 −1]": {"Mn": 0.009}, "spins along [1 −1 0]": {"Mn": 0.009}}}, "ground_state": {"method": "r²SCAN", "program": "dft", "energy_above_hull_meV_per_atom": 48, "magnetic_order": "ferrimagnetic", "kind_of_order_is_decided_in_this_method": false}, "notes_on_the_results": {"notes": ["Spin–orbit coupling is added to the collinear state by second variation. In r²SCAN the spin moments within atomic spheres are Mn 1.22 and −1.63; Al2 −0.02; Al3 0.00; Si −0.01 and −0.05 μB.", "The spins come out lying in the plane at right angles to [1 1 −1]. Along [1 1 −1] they cost 0.0155 meV per magnetic atom more, so K = −0.0319 MJ/m³, to within about 0.0301 from the k-points and how they are summed. K is too near its error, so which direction is easier isn't settled. The order has less symmetry than the crystal, and these directions are for one of its domains.", "In meV per magnetic atom, the energy along [1 −1 0] less that along [1 1 −1] is made of −0.0034 from spin–orbit coupling in second variation with smearing, −0.0024 from removing the smearing and −0.0097 from the dipolar fields between the atoms (without a sample's shape). Half the change in each element's spin–orbit energy is Mn −0.0036, Al +0.0003, Si −0.0002. That splits what two elements cause together equally between them, and would add up to the first part if second order were exact. The shares leave out what removing the smearing adds, so they are at best a rough guide to which element causes the anisotropy.", "Orbital moments are means over a site's atoms, projected on orthogonalised (Löwdin) atomic orbitals, in second variation, and positive where parallel to the atom's spin.", "The anisotropy field 2|K|/M would be 1.38 T, but no field, magnetic hardness or energy product is given as a value, since K's sign isn't settled.", "The dipolar part is summed over the spin density of the run without spin–orbit coupling. It leaves out each atom's field on itself, taking an atom to be all the points that lie nearest to it. With touching spheres as the atoms, it would be −0.0093 meV per magnetic atom, in place of −0.0097.", "In its projected form, r²SCAN sees the spin density only along the direction that is being tested, so a tilt of the spins away from that direction has no exchange field. Symmetry lets the spins cant when they lie along some of these directions. The projected form leaves out the energy of that canting, which can exceed the whole anisotropy, and reverse its sign.", "The finest k-mesh has 1,000 points. The directions' energies are summed on it by tetrahedra, which have no smearing but converge more slowly with the k-mesh. The density, the spin and orbital moments and the elements' shares have a Gaussian smearing of 0.1 eV. The PAW data and the cutoff, of 528 eV, are the defaults of the DFT code.", "The remaining notes are on the crystal's structure and ground state.", "The magnetic order is undecided, since the lowest states are too close to rank with confidence.", "In its magnetic order, a distortion strains the crystal by up to 0.3% and shifts atoms by up to 0.03 Å, which is averaged out in the structure that is given."]}, "run_times": {"this_property": ["r²SCAN single point (21 atoms, 5×5×5 k-mesh, spin-polarised): 39 s on 4 vCPUs (Intel Xeon).", "NumPy and SciPy, dipolar sum over the spin density: 16 s on 4 vCPUs (Intel Xeon).", "r²SCAN single point with force-theorem magnetic anisotropy, continued from the converged state (21 atoms, 5×5×5 k-mesh, 10×10×10 k-mesh for the non-self-consistent bands, spin-polarised): 4.2 min on 4 vCPUs (Intel Xeon).", "Together these used 20 vCPU-minutes."]}}